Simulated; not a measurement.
{"material": "Cmc2₁ Ca₃Ti₂O₇(100) on Fm-3m HoN(100)", "family": "junctions of semiconductors and insulators", "design": {"substrate": "HoN", "film": "Ca3Ti2O7", "fit": 1}, "method": "One abrupt interface between two stoichiometric slabs in vacuum, at 0 K, with the film strained to the substrate. Indices are on the axes of each space group's standard setting. Each crystal was relaxed beforehand in r²SCAN+rVV10 in VASP. The learned potential PET-MAD ranked its faces and endings, and with D3 chose the arrangement, and but for magnetic metals and some other magnets set the film's thinning and inner displacements and each slab's far face, which DFT holds as they are. r²SCAN+rVV10 in our DFT code (PAW, 480 eV, dipole correction) relaxed up to 6 Å on each side of the interface, and the same atoms of each slab alone, for up to three pairs of endings. The values are those of the pair with the highest work of separation less the cost of its two cuts, which is the potential's less what the bare slabs gain in DFT. Band edges are those of the unstrained bulk crystals in HSE06, plus any spin–orbit shift from r²SCAN in VASP, lined up by the atoms' potentials in each slab's middle, and followed to the interface along any field there.", "check_against_measurements": {"summary": "The valence offsets were compared with published measurements on 103 pairs, whatever face was measured, and the conduction offsets on 40, many of them derived from measured gaps. They were 0.91 and 0.93 eV off (root mean square). Half of the valence offsets were within 0.38 eV, but 19 missed by over 1 eV, and the worst by 3.9 eV. Sorted afterwards, those with a face that is said to be made neutral by a partly filled plane, or with a warning of a field, did no better than predicting no change, and those with a gap of over 6 eV were about 1.2 eV off. The work and the dipole are unchecked. About a fifth of the library was added after this comparison: most of its magnets, ordered alloys and semimetals, every crystal of over 24 atoms, and those with Pr, Nd or a noble gas.", "properties": {"valence offset": {"bar": "missed, with a mean error in a change of 0.92 eV, against a bar of 0.35 and 1.76 for predicting no change", "least_change_taken_as_resolved": "0.95 eV"}, "conduction offset": {"bar": "missed, with a mean error in a change of 0.70 eV, against a bar of 0.35 and 1.42 for predicting no change", "least_change_taken_as_resolved": "0.95 eV"}}}, "known_limit": "Where our DFT code holds a lanthanide's 4f shell in the core, it uses pslibrary's PAW files with an added f projector. That projector was set by agreement with VASP, so a repeat in VASP isn't wholly independent. Our DFT code often warns that a k-mesh, which is shifted off Γ, lacks the crystal's symmetry. For 107 bulk crystals with that warning, the HSE06 gaps were within 0.1 eV of VASP's. Its effect on the slabs is untested.", "warnings": ["The 4f electrons of Ho are held in the core, as for a trivalent atom, by pslibrary's PAW files with an added f projector that was set by agreement with VASP.", "Nothing tests how far the two crystals would react in time, or whether this interface could be grown. Other faces, endings or oxygen contents can give very different values."], "substrate": {"formula": "HoN", "space_group": "Fm-3m", "lattice_lengths_A": [4.844, 4.844, 4.844], "face": "(100)", "cells_in_the_ending": 1, "outer_planes_before_relaxing": "HoN, HoN at 2.4 Å", "on_the_relaxed_bare_face": "each element's outermost atom lies at a depth of 0.0 Å for Ho and 0.0 Å for N", "hse06_gap_eV": 0.83, "r2scan_rvv10_gap_without_spin_orbit_coupling_eV": 0.37, "spin_orbit_coupling_included": true, "bare_ionisation_energy_eV": 3.91, "bare_electron_affinity_eV": 3.08}, "film": {"formula": "Ca3Ti2O7", "space_group": "Cmc2_1", "lattice_lengths_A": [19.41, 5.4, 5.436], "face": "(100)", "cells_in_the_ending": 1, "outer_planes_before_relaxing": "Ca₂O₂, Ti₂O₂ at 1.8 Å, O₂ at 2.2 Å", "on_the_relaxed_bare_face": "each element's outermost atom lies at a depth of 0.0 Å for O, 0.2 Å for Ca and 1.9 Å for Ti", "note": "The lattice lengths are the unstrained crystal's, and the bare levels the strained film's.", "hse06_gap_eV": 4.03, "r2scan_rvv10_gap_without_spin_orbit_coupling_eV": 2.87, "spin_orbit_coupling_included": false, "bare_ionisation_energy_eV": 5.39, "bare_electron_affinity_eV": 1.36}, "fit": "2 cells of Ca₃Ti₂O₇(100) on 5 of HoN(100), with [01-1] along [01-3], in 58.7 Å² and 196 atoms; the film is strained by +0.3% and −0.4% in the plane and +0.1% along its normal", "values": {"valence_offset_eV": -2.52, "conduction_offset_eV": 0.69, "work_of_separation_J_per_m2": 0.96, "shortest_distance_across_A": 2.3, "interface_dipole_eV": -1.04, "alignment": "straddling (type I), with the lower conduction edge in HoN and the higher valence edge in HoN"}, "standard_errors": {}, "definitions": {"valence_offset_eV": "The film's valence edge less the substrate's.", "conduction_offset_eV": "The film's conduction edge less the substrate's.", "work_of_separation_J_per_m2": "The energy to part the interface into two relaxed slabs, with the film still strained.", "shortest_distance_across_A": "The shortest distance between an atom of the substrate and one of the film.", "interface_dipole_eV": "How far joining raises the film's levels against the substrate's, from where a common vacuum level puts them."}, "search": ["the learned potential PET-MAD, with D3's dispersion, relaxed 32 placings, and has a work of separation of 1.04 J/m² for this one", "HoN ends, before relaxing and in one cell of its face, in HoN, HoN at 2.4 Å", "Ca₃Ti₂O₇ ends, before relaxing and in one cell of its face, in Ca₂O₂, Ti₂O₂ at 1.8 Å, O₂ at 2.2 Å", "the potential has no spin, and was given Y in place of Ho"], "other_endings": [], "bonding": "shortest distance across 2.30 Å (O–Ho, the film's atom first); contacts within 1.17 times their covalent radii and 0.7 Å of both atoms' shortest: O–Ho 6.8 per nm² at 2.30–2.80 Å, Ca–N 6.8 per nm² at 2.63–2.78 Å, Ca–Ho 3.4 per nm² at 3.05–3.08 Å", "structure": {"cell_A": [[3.425, 6.851, 0.0], [-6.851, 3.425, 0.0], [0.0, 0.0, 56.0]], "symbols": "Ho N Ho N Ho N Ho N Ho N Ho N Ho N Ho N Ho N Ho N Ho N Ho N Ho N Ho N Ho N Ho N Ho N Ho N Ho N Ho N Ho N Ho N Ho N Ho N Ho N Ho N Ho N Ho N Ho N Ho N Ho N Ho N Ho N Ho N Ho N Ho N Ho N Ho N Ho N Ho N Ho N Ho N Ho N Ho N Ho N Ho N Ho N Ho N Ho N Ho N O O Ca Ca O O Ti Ti O O Ca Ca O O O O Ti Ti O O Ca Ca O O O O Ca Ca O O Ti Ti O O Ca Ca O O O O Ti Ti O O Ca Ca O O O O Ca Ca O O Ti Ti O O Ca Ca O O O O Ti Ti O O Ca Ca O O O O Ca Ca O O Ti Ti O O Ca Ca O O O O Ti Ti O O Ca Ca O O", "substrate_atoms": 100, "positions_from_the_learned_potential_A": [[-1.71, 5.14, 7.17], [-3.43, 6.85, 7.21], [-3.42, 3.43, 9.57], [-1.72, 5.14, 9.55], [-1.71, 5.14, 12.04], [-3.43, 3.43, 12.04], [-3.43, 3.43, 14.46], [-1.71, 5.14, 14.46], [-1.71, 5.14, 16.88], [-3.43, 6.85, 16.88], [-3.43, 3.43, 19.3], [-1.71, 5.14, 19.3], [-1.71, 5.14, 21.72], [-3.43, 3.43, 21.72], [-3.43, 3.43, 24.15], [-1.71, 5.14, 24.15], [-1.72, 5.1, 26.62], [-3.43, 3.41, 26.59], [-3.4, 3.37, 29.15], [-1.67, 5.01, 29.0], [-1.71, 8.56, 7.17], [3.42, 6.85, 7.21], [-3.42, 6.85, 9.57], [-1.72, 8.56, 9.55], [-1.71, 8.56, 12.04], [-3.43, 6.85, 12.04], [-3.43, 6.85, 14.46], [-1.71, 8.56, 14.46], [-1.71, 8.56, 16.88], [-3.43, 10.28, 16.88], [-3.43, 6.85, 19.3], [-1.71, 8.56, 19.3], [-1.71, 8.56, 21.72], [-3.43, 6.85, 21.72], [-3.43, 6.85, 24.15], [-1.71, 8.56, 24.15], [-1.71, 8.59, 26.63], [-3.41, 6.85, 26.64], [-3.42, 6.9, 28.93], [-1.81, 8.6, 29.03], [-5.14, 5.14, 7.17], [-0.0, 3.42, 7.21], [-6.85, 3.43, 9.57], [-5.14, 5.14, 9.55], [-5.14, 5.14, 12.04], [0.0, 0.0, 12.04], [0.0, 0.0, 14.46], [-5.14, 5.14, 14.46], [-5.14, 5.14, 16.88], [-0.0, 3.43, 16.88], [0.0, 0.0, 19.3], [-5.14, 5.14, 19.3], [-5.14, 5.14, 21.72], [0.0, 0.0, 21.72], [0.0, 0.0, 24.15], [-5.14, 5.14, 24.15], [-5.12, 5.11, 26.62], [0.0, 0.04, 26.6], [-0.04, 0.08, 29.12], [-5.05, 5.2, 29.01], [1.71, 5.14, 7.17], [-0.0, 6.85, 7.21], [0.0, 3.43, 9.57], [1.71, 5.14, 9.55], [1.71, 5.14, 12.04], [-0.0, 3.43, 12.04], [-0.0, 3.43, 14.46], [1.71, 5.14, 14.46], [1.71, 5.14, 16.88], [-0.0, 6.85, 16.88], [-0.0, 3.43, 19.3], [1.71, 5.14, 19.3], [1.71, 5.14, 21.72], [-0.0, 3.43, 21.72], [-0.0, 3.43, 24.15], [1.71, 5.14, 24.15], [1.72, 5.17, 26.59], [0.01, 3.41, 26.64], [0.12, 3.44, 28.97], [1.72, 5.21, 28.86], [-1.71, 1.71, 7.17], [-3.43, 3.42, 7.21], [0.0, 6.85, 9.57], [-1.72, 1.71, 9.55], [-1.71, 1.71, 12.04], [-0.0, 6.85, 12.04], [-0.0, 6.85, 14.46], [-1.71, 1.71, 14.46], [-1.71, 1.71, 16.88], [-3.43, 3.43, 16.88], [-0.0, 6.85, 19.3], [-1.71, 1.71, 19.3], [-1.71, 1.71, 21.72], [-0.0, 6.85, 21.72], [-0.0, 6.85, 24.15], [-1.71, 1.71, 24.15], [-1.72, 1.71, 26.64], [-0.04, 6.85, 26.64], [-0.09, 6.77, 29.01], [-1.78, 1.65, 29.05], [-1.11, 3.54, 48.83], [1.26, 7.18, 48.83], [-0.15, 1.4, 48.61], [-3.37, 3.19, 48.62], [-0.28, 5.64, 47.2], [-0.66, 8.36, 47.2], [-0.84, 3.82, 46.97], [0.86, 7.25, 46.97], [-1.36, 1.89, 46.68], [-2.68, 4.3, 46.67], [-3.34, 2.75, 45.01], [0.08, 1.03, 45.01], [0.5, 7.16, 45.02], [-0.49, 3.97, 45.02], [-2.66, 4.36, 43.4], [-1.4, 1.92, 43.4], [0.86, 7.23, 43.1], [-0.85, 3.79, 43.11], [-0.68, 8.32, 42.87], [-0.22, 5.61, 42.87], [-3.42, 3.13, 41.39], [-0.08, 1.37, 41.39], [1.25, 7.22, 41.19], [-1.11, 3.57, 41.2], [-3.68, 2.71, 39.16], [0.39, 1.22, 39.16], [0.78, 7.36, 38.97], [-0.85, 3.99, 38.97], [-2.79, 4.76, 37.49], [-1.54, 2.33, 37.49], [-3.41, 2.94, 37.25], [0.01, 1.24, 37.26], [-0.55, 7.91, 36.96], [-0.09, 5.21, 36.96], [-0.63, 3.57, 35.32], [0.87, 6.89, 35.3], [-0.4, 1.08, 35.32], [-2.99, 3.26, 35.31], [-0.18, 5.18, 33.7], [-0.51, 8.06, 33.67], [0.0, 1.08, 33.46], [-3.3, 3.01, 33.52], [-1.49, 2.41, 33.14], [-2.84, 4.92, 33.13], [-1.13, 4.26, 31.68], [1.09, 7.7, 31.68], [0.18, 0.76, 31.47], [-3.49, 3.05, 31.44], [-2.82, 8.68, 48.83], [-3.88, 5.47, 48.83], [-1.86, 6.54, 48.61], [1.77, 4.9, 48.62], [-5.42, 3.92, 47.2], [1.05, 3.22, 47.2], [-2.55, 8.96, 46.97], [-4.28, 5.54, 46.97], [-3.07, 7.02, 46.68], [2.46, 6.02, 46.67], [1.8, 4.46, 45.01], [-1.63, 6.17, 45.01], [-4.63, 5.45, 45.02], [-2.2, 9.11, 45.02], [2.48, 6.07, 43.4], [-3.12, 7.06, 43.4], [-4.28, 5.52, 43.1], [-2.56, 8.93, 43.11], [1.03, 3.19, 42.87], [-5.36, 3.9, 42.87], [1.72, 4.84, 41.39], [-1.8, 6.5, 41.39], [-3.89, 5.5, 41.19], [-2.82, 8.71, 41.2], [1.46, 4.42, 39.16], [-1.32, 6.36, 39.16], [-4.36, 5.65, 38.97], [-2.56, 9.13, 38.97], [2.35, 6.47, 37.49], [-3.25, 7.47, 37.49], [1.72, 4.65, 37.25], [-1.7, 6.38, 37.26], [1.17, 2.77, 36.96], [-5.23, 3.5, 36.96], [-2.57, 8.78, 35.34], [-4.17, 5.45, 35.33], [-2.03, 6.43, 35.29], [2.02, 4.7, 35.32], [-5.23, 3.49, 33.65], [1.14, 2.65, 33.7], [-1.69, 6.45, 33.39], [1.65, 4.58, 33.26], [-3.27, 7.54, 33.09], [2.14, 6.45, 33.27], [-2.11, 8.89, 31.66], [-4.67, 5.35, 31.68], [-1.07, 6.65, 31.53], [1.18, 4.09, 31.54]], "relaxed_positions_A": [[-1.71, 5.14, 7.17], [-3.43, 6.85, 7.21], [-3.42, 3.43, 9.57], [-1.72, 5.14, 9.55], [-1.71, 5.14, 12.04], [-3.43, 3.43, 12.04], [-3.43, 3.43, 14.46], [-1.71, 5.14, 14.46], [-1.71, 5.14, 16.88], [-3.43, 6.85, 16.88], [-3.43, 3.43, 19.3], [-1.71, 5.14, 19.3], [-1.71, 5.14, 21.72], [-3.43, 3.43, 21.72], [-3.43, 3.43, 24.15], [-1.71, 5.14, 24.15], [-1.72, 5.1, 26.57], [-3.43, 3.41, 26.55], [-3.4, 3.37, 29.06], [-1.67, 5.01, 28.93], [-1.71, 8.56, 7.17], [3.42, 6.85, 7.21], [-3.42, 6.85, 9.57], [-1.72, 8.56, 9.55], [-1.71, 8.56, 12.04], [-3.43, 6.85, 12.04], [-3.43, 6.85, 14.46], [-1.71, 8.56, 14.46], [-1.71, 8.56, 16.88], [-3.43, 10.28, 16.88], [-3.43, 6.85, 19.3], [-1.71, 8.56, 19.3], [-1.71, 8.56, 21.72], [-3.43, 6.85, 21.72], [-3.43, 6.85, 24.15], [-1.71, 8.56, 24.15], [-1.71, 8.6, 26.58], [-3.41, 6.85, 26.59], [-3.42, 6.9, 28.85], [-1.8, 8.59, 28.95], [-5.14, 5.14, 7.17], [-0.0, 3.42, 7.21], [-6.85, 3.43, 9.57], [-5.14, 5.14, 9.55], [-5.14, 5.14, 12.04], [0.0, 0.0, 12.04], [0.0, 0.0, 14.46], [-5.14, 5.14, 14.46], [-5.14, 5.14, 16.88], [0.0, 3.43, 16.88], [0.0, 0.0, 19.3], [-5.14, 5.14, 19.3], [-5.14, 5.14, 21.72], [0.0, 0.0, 21.72], [0.0, 0.0, 24.15], [-5.14, 5.14, 24.15], [-5.13, 5.11, 26.57], [0.01, 0.04, 26.56], [-0.05, 0.08, 29.01], [-5.04, 5.2, 28.94], [1.71, 5.14, 7.17], [-0.0, 6.85, 7.21], [0.0, 3.43, 9.57], [1.71, 5.14, 9.55], [1.71, 5.14, 12.04], [0.0, 3.43, 12.04], [0.0, 3.43, 14.46], [1.71, 5.14, 14.46], [1.71, 5.14, 16.88], [0.0, 6.85, 16.88], [0.0, 3.43, 19.3], [1.71, 5.14, 19.3], [1.71, 5.14, 21.72], [0.0, 3.43, 21.72], [0.0, 3.43, 24.15], [1.71, 5.14, 24.15], [1.72, 5.17, 26.54], [0.02, 3.41, 26.6], [0.13, 3.45, 28.9], [1.73, 5.2, 28.8], [-1.71, 1.71, 7.17], [-3.43, 3.42, 7.21], [0.0, 6.85, 9.57], [-1.72, 1.71, 9.55], [-1.71, 1.71, 12.04], [0.0, 6.85, 12.04], [0.0, 6.85, 14.46], [-1.71, 1.71, 14.46], [-1.71, 1.71, 16.88], [-3.43, 3.43, 16.88], [0.0, 6.85, 19.3], [-1.71, 1.71, 19.3], [-1.71, 1.71, 21.72], [0.0, 6.85, 21.72], [0.0, 6.85, 24.15], [-1.71, 1.71, 24.15], [-1.72, 1.71, 26.59], [-0.03, 6.85, 26.59], [-0.09, 6.77, 28.92], [-1.78, 1.64, 28.98], [-1.11, 3.54, 48.74], [1.25, 7.18, 48.73], [-0.16, 1.4, 48.52], [-3.38, 3.19, 48.52], [-0.29, 5.64, 47.1], [-0.67, 8.37, 47.11], [-0.85, 3.83, 46.88], [0.85, 7.25, 46.88], [-1.37, 1.89, 46.58], [-2.69, 4.31, 46.58], [-3.35, 2.76, 44.91], [0.07, 1.03, 44.92], [0.5, 7.17, 44.93], [-0.5, 3.98, 44.93], [-2.67, 4.36, 43.3], [-1.41, 1.92, 43.3], [0.86, 7.23, 43.01], [-0.85, 3.8, 43.01], [-0.69, 8.33, 42.77], [-0.23, 5.62, 42.77], [-3.42, 3.13, 41.29], [-0.09, 1.37, 41.3], [1.24, 7.22, 41.1], [-1.12, 3.57, 41.1], [-3.69, 2.71, 39.06], [0.38, 1.23, 39.07], [0.77, 7.36, 38.87], [-0.86, 3.99, 38.87], [-2.8, 4.76, 37.4], [-1.54, 2.33, 37.39], [-3.42, 2.94, 37.16], [0.0, 1.24, 37.16], [-0.55, 7.92, 36.87], [-0.1, 5.22, 36.87], [-0.63, 3.56, 35.21], [0.87, 6.88, 35.2], [-0.4, 1.07, 35.23], [-2.99, 3.26, 35.23], [-0.19, 5.19, 33.59], [-0.52, 8.07, 33.58], [-0.01, 1.07, 33.36], [-3.31, 3.02, 33.42], [-1.49, 2.42, 33.05], [-2.85, 4.93, 33.05], [-1.17, 4.28, 31.57], [1.09, 7.72, 31.57], [0.17, 0.75, 31.38], [-3.5, 3.07, 31.34], [-2.83, 8.68, 48.74], [-3.89, 5.47, 48.73], [-1.87, 6.54, 48.52], [1.76, 4.9, 48.52], [-5.42, 3.93, 47.1], [1.04, 3.23, 47.11], [-2.56, 8.96, 46.88], [-4.28, 5.54, 46.88], [-3.08, 7.03, 46.58], [2.45, 6.02, 46.58], [1.79, 4.47, 44.91], [-1.64, 6.17, 44.92], [-4.64, 5.45, 44.93], [-2.21, 9.11, 44.93], [2.47, 6.08, 43.3], [-3.12, 7.06, 43.3], [-4.28, 5.52, 43.01], [-2.57, 8.93, 43.01], [1.02, 3.19, 42.77], [-5.37, 3.91, 42.77], [1.71, 4.85, 41.29], [-1.8, 6.51, 41.3], [-3.9, 5.51, 41.1], [-2.83, 8.71, 41.1], [1.45, 4.43, 39.06], [-1.33, 6.36, 39.07], [-4.37, 5.65, 38.87], [-2.57, 9.13, 38.87], [2.34, 6.47, 37.4], [-3.26, 7.47, 37.39], [1.72, 4.65, 37.16], [-1.71, 6.38, 37.16], [1.16, 2.78, 36.87], [-5.24, 3.51, 36.87], [-2.59, 8.78, 35.23], [-4.17, 5.45, 35.22], [-2.03, 6.43, 35.21], [2.01, 4.71, 35.24], [-5.23, 3.51, 33.56], [1.13, 2.67, 33.62], [-1.7, 6.47, 33.29], [1.62, 4.57, 33.15], [-3.28, 7.56, 33.0], [2.12, 6.46, 33.18], [-2.11, 8.88, 31.55], [-4.69, 5.34, 31.57], [-1.09, 6.66, 31.44], [1.15, 4.08, 31.44]], "largest_force_eV_per_A": 0.036}, "run_times": ["structure search with the learned potential PET-MAD and D3 (196 atoms): 360 s on 16 vCPUs (AMD EPYC).", "r²SCAN+rVV10 potentials and edges of a bulk crystal in our DFT code, 2 runs (2 to 24 atoms): 5 to 9 s each on 16 vCPUs (AMD EPYC).", "HSE06 band edges of a bulk crystal in our DFT code (2 atoms): 7 s on 16 vCPUs (AMD EPYC).", "HSE06 band edges of a bulk crystal in our DFT code (24 atoms): 19 s on 60 vCPUs (AMD EPYC).", "r²SCAN+rVV10 relaxation of a slab in our DFT code, 3 runs (96 to 196 atoms): 73 to 1,242 s each on 16 vCPUs (Intel Xeon).", "r²SCAN+rVV10 single point of a slab in our DFT code, 3 runs (96 to 196 atoms): 97 to 741 s each on 16 vCPUs (Intel Xeon)."]}